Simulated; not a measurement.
{"property": "nucleation of a metal on a surface: a small cluster, flat against heaped", "metal": "Ni", "atoms": 5, "substrate": "bare α-Al₂O₃(0001)", "series": ["Ni clusters on bare α-Al₂O₃(0001), by the number of atoms", "Clusters of 5 atoms on bare α-Al₂O₃(0001), by the metal", "Clusters of 5 Ni atoms, by the substrate"], "slab": "The slab was cut from the bulk crystal, with 4 Al–O₃–Al layers, of which the lowest is held. Its back is bare and relaxed. Its cell has 140 atoms.", "method": "Plane-wave PAW DFT, with a dipole correction, a 2×2 k-mesh and 0.03 eV of Gaussian smearing, from which the energies are extrapolated to none. r²SCAN+rVV10 (cutoff 570 eV) chose the structures. PBEsol (510 eV) and rev-vdW-DF2 (510 eV) relaxed those again wherever they give a value, with no wider search. All are on r²SCAN+rVV10's lattice. In the DFT code each final energy had a search for lower electronic states with collinear spins, which doesn't try every magnetic order. There is no spin–orbit, zero-point or thermal term, and no vibrations were calculated. The free atom is in each method's lowest state, which needn't be the real atom's.", "search": "The learned potentials PET-MAD-S v1.6.0 and PET-OMat-S v1.0.0 (with D3) and a third one relaxed 470 random, grown and altered starts, and any that split or came within 4.3 Å of its periodic image was dropped. r²SCAN+rVV10 at 450 eV on a 1×1 k-mesh shifted off Γ began to relax 22 of their low structures, and went on with 6, of which 2 had the full settings. A potential also chose some of the relaxations' steps, but every structure here ends on DFT's own forces (at most 0.06 eV/Å, or 0.08 in the other relaxed methods).", "definitions": "A cluster is heaped if an atom sits on top of others, or stands over 1.2 Å above one and clearly further from the slab, so an upright one counts. Any other is called flat, and can be tilted, puckered or even three-dimensional. Either may be a saddle. One under which a bond of the slab has parted counts apart, as reacted. Reactions, alloying and defects weren't searched for. But for their difference, the energies are of the lower of flat and heaped, and a positive binding is a gain.", "known_errors": "This method missed our own marks against measurements. In r²SCAN+rVV10, dimers' binding on metals had a median error of 47% (0.09 eV; always guessing the measured median gives 34%), too strong in 6 of 14, with the right sign in 10 of 11 changes over 0.1 eV. Lone atoms' binding, nearly all on metals, had a median error of 26% (0.53 eV; always guessing the measured median gives 15%), too strong in 21 of 26, with the right sign in 48 of 62 changes over 0.1 eV. Whether the flat cluster of six is the lower gave the observed wetting in 50 of 59 pairs, and wrongly said 'wets' in 9 and 'does not wet' in 0, while guessing that metals alone are wetted gets 50. No nitride, silica or passivated face was among these. A search of twice the effort from another seed, on 25 random pairs of this sort, ended over 0.1 eV lower for 8 of 129 structures and as much higher for 1 (by at most 1.2 eV, or 11% of that one's binding against free atoms). It found 6 forms that the first hadn't, and missed 3. With a denser mesh (and a metal one layer thicker) or a wider sheet, the binding per atom of 12 clusters of four against free atoms moved by at most 0.09 eV (2%). Heaped less flat moved by at most 0.11 eV (10% of its mean size), but for one case whose new search missed the lowest heap, by 2.0 eV.", "doubts": ["Some of these results are doubtful; see the notes after them."], "note": "Its flat form's atoms differ in height by 1.5 Å, so that form isn't a level layer.", "energies_eV": {"heaped less flat, for the whole cluster (positive if flat is lower)": {"r²SCAN+rVV10": 0.94, "PBEsol": 0.48, "rev-vdW-DF2": 0.46}, "binding per atom, against lone adatoms": {"r²SCAN+rVV10": 1.31, "PBEsol": 1.69, "rev-vdW-DF2": 1.5}, "binding of the last atom, against a lone adatom": {"r²SCAN+rVV10": 2.28, "PBEsol": 2.16, "rev-vdW-DF2": 1.93}, "energy per atom over the bulk metal": {"r²SCAN+rVV10": 1.51, "PBEsol": 1.79, "rev-vdW-DF2": 1.6}, "binding per atom, against free atoms": {"r²SCAN+rVV10": 3.34, "PBEsol": 3.67, "rev-vdW-DF2": 3.27}, "binding against two clusters, of 3 and 2 atoms": {"r²SCAN+rVV10": 2.59, "PBEsol": 2.42, "rev-vdW-DF2": 2.03}}, "agreement_on_the_sign": {"heaped less flat, for the whole cluster (positive if flat is lower)": "all 3 methods agree", "binding per atom, against lone adatoms": "all 3 methods agree"}, "structures_in_r²SCAN+rVV10": {"surface_cell_ang": [[12.58, 0.0], [-6.29, 10.89]], "flat": {"shape": "three-dimensional", "raised_atoms": 0, "distances_between_neighbours_ang": [2.26, 2.31, 2.32, 2.35, 2.36, 2.4, 2.48, 3.26], "each_atom's_nearest_in_the_slab_ang": ["Al 2.49", "O 2.00, O 2.08, O 2.16", "Al 2.45", "O 2.03", "O 1.97, O 2.10"], "heights_over_the_clean_slab's_highest_atom_but_H_ang": [2.48, 1.25, 2.73, 1.76, 1.33], "largest_move_of_a_slab_atom_but_H_ang": 0.5, "bader_charge_e": 0.02, "atoms'_Hirshfeld_moments_muB": [1.0, 1.4, 0.8, 1.1, 1.3], "moment_of_the_cell_muB": 6.0, "highest_filled_and_lowest_empty_level_on_the_mesh_from_the_vacuum_eV": [-4.48, -3.52], "binding_within_the_cluster_lifted_off_and_frozen_eV": 9.8, "binding_of_that_frozen_cluster_to_the_slab_eV": 6.88, "distance_to_its_periodic_image_ang": 8.8, "atoms_from_its_middle_ang": ["Ni 0.69 -0.47 0.57", "Ni -0.76 -1.78 -0.66", "Ni -1.68 -0.21 0.82", "Ni -0.34 1.41 -0.15", "Ni 2.08 1.06 -0.58"], "nearest_slab_atoms_ang": ["O 1.56 0.09 -2.21", "O -1.13 -0.56 -2.20", "O -0.36 2.05 -2.08", "O 0.53 -2.52 -2.11", "O 2.43 2.51 -2.05", "O -1.99 -2.93 -2.02", "Al -2.62 0.07 -1.42", "Al 1.80 -1.50 -1.41", "O 4.05 0.54 -2.01", "Al 0.89 3.14 -1.48", "Al -0.87 -2.01 -3.37", "Al 2.70 1.06 -3.35", "Al 0.02 0.55 -3.04", "O -2.92 1.65 -2.09"]}, "heaped": {"shape": "three-dimensional", "raised_atoms": 1, "distances_between_neighbours_ang": [2.27, 2.29, 2.31, 2.32, 2.35, 2.38, 2.39, 3.21], "each_atom's_nearest_in_the_slab_ang": ["O 2.05", "Al 2.39", "O 3.30", "O 2.00, O 2.14", "O 1.96"], "heights_over_the_clean_slab's_highest_atom_but_H_ang": [1.78, 2.76, 2.88, 1.39, 1.52], "largest_move_of_a_slab_atom_but_H_ang": 0.65, "bader_charge_e": 0.09, "atoms'_Hirshfeld_moments_muB": [1.0, 1.0, 1.2, 1.4, 1.1], "moment_of_the_cell_muB": 6.0, "highest_filled_and_lowest_empty_level_on_the_mesh_from_the_vacuum_eV": [-4.03, -3.24], "binding_within_the_cluster_lifted_off_and_frozen_eV": 9.97, "binding_of_that_frozen_cluster_to_the_slab_eV": 5.77, "distance_to_its_periodic_image_ang": 9.1, "atoms_from_its_middle_ang": ["Ni -1.11 -1.01 -0.29", "Ni 1.03 -1.36 0.69", "Ni 0.06 0.75 0.82", "Ni 1.74 0.41 -0.68", "Ni -1.72 1.21 -0.54"], "nearest_slab_atoms_ang": ["O -0.85 1.45 -2.28", "O 1.07 -0.54 -2.31", "O -1.61 -1.21 -2.26", "O 1.97 1.87 -2.22", "O -3.39 1.00 -2.21", "Al 1.27 -2.17 -1.54", "O 3.59 -0.10 -2.17", "Al -3.15 -0.63 -1.56", "Al 2.24 0.40 -3.46", "O -2.49 3.44 -2.19", "Al -2.30 1.95 -3.41", "Al -0.48 -0.13 -3.14", "O 0.06 -3.19 -2.28", "Al 0.44 2.56 -2.72"]}}, "lone_adatom": {"binding_against_the_free_atom_eV": {"r²SCAN+rVV10": 2.03, "PBEsol": 1.98, "rev-vdW-DF2": 1.77}, "in_r²SCAN+rVV10": {"each_atom's_nearest_in_the_slab_ang": ["O 2.01, O 2.07"], "heights_over_the_clean_slab's_highest_atom_but_H_ang": [1.43], "largest_move_of_a_slab_atom_but_H_ang": 0.43, "bader_charge_e": 0.07, "atoms'_Hirshfeld_moments_muB": [1.7], "moment_of_the_cell_muB": 2.0, "highest_filled_and_lowest_empty_level_on_the_mesh_from_the_vacuum_eV": [-4.34, -2.8]}}, "free_atom's_unpaired_electrons": {"r²SCAN+rVV10": 2.0, "PBEsol": 2.0, "rev-vdW-DF2": 2.0, "HSE06+D3(BJ)": 2.0}, "bulk_metal_cohesive_energy_eV": {"r²SCAN+rVV10": 4.85, "PBEsol": 5.46, "rev-vdW-DF2": 4.88}, "clean_slab_in_r²SCAN+rVV10": {"band_edges_from_the_vacuum_on_a_3x3_mesh_through_Gamma_eV": [-6.64, -1.28]}, "other_runs": "Those of the lone adatom, the clean slab and the other references are in this pair's record of two atoms, and each smaller cluster's in its own.", "notes_on_the_results": {"doubts": ["The program questioned the state or energy of the free atom in rev-vdW-DF2 (unconfirmed_state)."]}, "run_times": ["relaxations with a learned potential, and not DFT, 5 runs (145 atoms): 2 to 35 s each on one shared H100.", "search for a cluster's structures on the learned potential PET-MAD-S v1.6.0 (145 atoms): 858 s on 8 vCPUs (AMD EPYC).", "search for a cluster's structures on the learned potential PET-OMat-S v1.0.0 (145 atoms): 852 s on 8 vCPUs (Intel Xeon).", "r²SCAN+rVV10 points of a first look at a cluster, in the DFT code, 7 runs (145 atoms): 139 to 432 s each on 8 vCPUs (AMD EPYC, Intel Xeon).", "r²SCAN+rVV10 points of a first look at a cluster (first steps chosen on PET-OMat-S v1.0.0, corrected to them), in the DFT code, 9 runs (145 atoms): 136 to 342 s each on 8 vCPUs (AMD EPYC, AMD EPYC 9755).", "r²SCAN+rVV10 points of a first look at a cluster (first steps chosen on PET-MAD-S v1.6.0, corrected to them), in the DFT code, 6 runs (145 atoms): 191 to 306 s each on 8 vCPUs (AMD EPYC, Intel Xeon).", "r²SCAN+rVV10 points that relax a cluster (first steps chosen on PET-OMat-S v1.0.0, corrected to them), in the DFT code, 4 runs (145 atoms): 207 to 403 s each on 8 vCPUs (AMD EPYC, Intel Xeon).", "r²SCAN+rVV10 points that relax a cluster, in the DFT code (145 atoms): 447 s on 8 vCPUs (Intel Xeon).", "r²SCAN+rVV10 points that relax a cluster (first steps chosen on PET-MAD-S v1.6.0, corrected to them), in the DFT code (145 atoms): 405 s on 8 vCPUs (AMD EPYC).", "r²SCAN+rVV10 points that relax a cluster, with the search for lower states (first steps chosen on PET-OMat-S v1.0.0, corrected to them), in the DFT code, 2 runs (145 atoms): 1,055 to 1,478 s each on 16 vCPUs (AMD EPYC, Intel Xeon).", "PBEsol points that relax a cluster, with the search for lower states (first steps chosen on PET-OMat-S v1.0.0, corrected to them), in the DFT code, 2 runs (145 atoms): 994 to 1,014 s each on 16 vCPUs (AMD EPYC, Intel Xeon).", "rev-vdW-DF2 points that relax a cluster, with the search for lower states (first steps chosen on PET-OMat-S v1.0.0, corrected to them), in the DFT code, 2 runs (145 atoms): 845 to 1,713 s each on 16 vCPUs (AMD EPYC, Intel Xeon).", "r²SCAN+rVV10 single points of a cluster lifted off its slab, with the search for lower states, in the DFT code, 2 runs (5 atoms): 782 to 966 s each on 8 vCPUs (Intel Xeon)."]}